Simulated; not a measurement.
{"material": "C2/c Bi₂Ti₄O₁₁(100) on P-3m1 CaMg₂As₂(0001)", "family": "junctions of semiconductors and insulators", "design": {"substrate": "CaMg2As2", "film": "Bi2Ti4O11", "fit": 1}, "method": "One abrupt interface between two stoichiometric slabs in vacuum, at 0 K, with the film strained to the substrate. Indices are on the axes of each space group's standard setting. Each crystal was relaxed beforehand in r²SCAN+rVV10 in VASP. The learned potential PET-MAD ranked its faces and endings, and with D3 chose the arrangement, and but for magnetic metals and some other magnets set the film's thinning and inner displacements and each slab's far face, which DFT holds as they are. r²SCAN+rVV10 in our DFT code (PAW, 480 eV, dipole correction) relaxed up to 6 Å on each side of the interface, and the same atoms of each slab alone, for up to three pairs of endings. The values are those of the pair with the highest work of separation less the cost of its two cuts, which is the potential's less what the bare slabs gain in DFT. Band edges are those of the unstrained bulk crystals in HSE06, plus any spin–orbit shift from r²SCAN in VASP, lined up by the atoms' potentials in each slab's middle, and followed to the interface along any field there.", "check_against_measurements": {"summary": "The valence offsets were compared with published measurements on 103 pairs, whatever face was measured, and the conduction offsets on 40, many of them derived from measured gaps. They were 0.91 and 0.93 eV off (root mean square). Half of the valence offsets were within 0.38 eV, but 19 missed by over 1 eV, and the worst by 3.9 eV. Sorted afterwards, those with a face that is said to be made neutral by a partly filled plane, or with a warning of a field, did no better than predicting no change, and those with a gap of over 6 eV were about 1.2 eV off. The work and the dipole are unchecked. About a fifth of the library was added after this comparison: most of its magnets, ordered alloys and semimetals, every crystal of over 24 atoms, and those with Pr, Nd or a noble gas.", "properties": {"valence offset": {"bar": "missed, with a mean error in a change of 0.92 eV, against a bar of 0.35 and 1.76 for predicting no change", "least_change_taken_as_resolved": "0.95 eV"}, "conduction offset": {"bar": "missed, with a mean error in a change of 0.70 eV, against a bar of 0.35 and 1.42 for predicting no change", "least_change_taken_as_resolved": "0.95 eV"}}}, "known_limit": "Our DFT code often warns that a k-mesh, which is shifted off Γ, lacks the crystal's symmetry. For 107 bulk crystals with that warning, the HSE06 gaps were within 0.1 eV of VASP's. Its effect on the slabs is untested.", "warnings": ["Only those faces of Bi₂Ti₄O₁₁ that have small cells were tried, so it may have one of lower energy.", "Nothing tests how far the two crystals would react in time, or whether this interface could be grown. Other faces, endings or oxygen contents can give very different values."], "caution": "Some of these results are doubtful; see the notes after them.", "substrate": {"formula": "CaMg2As2", "space_group": "P-3m1", "lattice_lengths_A": [4.335, 4.335, 7.099], "face": "(0001)", "cells_in_the_ending": 1, "outer_planes_before_relaxing": "Mg, As at 0.8 Å, Ca at 2.6 Å", "on_the_relaxed_bare_face": "each element's outermost atom lies at a depth of 0.0 Å for Mg, 0.6 Å for As and 2.5 Å for Ca", "hse06_gap_eV": 1.84, "r2scan_rvv10_gap_without_spin_orbit_coupling_eV": 1.64, "spin_orbit_coupling_included": true, "bare_ionisation_energy_eV": 3.96, "bare_electron_affinity_eV": 2.12}, "film": {"formula": "Bi2Ti4O11", "space_group": "C2/c", "lattice_lengths_A": [14.6, 3.801, 14.941], "face": "(100)", "cells_in_the_ending": 1, "outer_planes_before_relaxing": "BiO, O at 0.8 Å, O at 1.3 Å, BiO at 2.1 Å (the cut goes through a plane of Bi₂O₂, and leaves it partly filled, with BiO)", "on_the_relaxed_bare_face": "each element's outermost atom lies at a depth of 0.0 Å for O, 0.1 Å for Bi and 2.5 Å for Ti", "note": "The lattice lengths are the unstrained crystal's, and the bare levels the strained film's.", "hse06_gap_eV": 3.56, "r2scan_rvv10_gap_without_spin_orbit_coupling_eV": 2.52, "spin_orbit_coupling_included": true, "bare_ionisation_energy_eV": 7.03, "bare_electron_affinity_eV": 3.48}, "fit": "2 cells of Bi₂Ti₄O₁₁(100) on 7 of CaMg₂As₂(0001), with [010] along [1-100], in 113.9 Å² and 309 atoms; the film is strained by +1.6% and −1.2% in the plane and +0.2% along its normal", "values": {"valence_offset_eV": -2.98, "conduction_offset_eV": -1.27, "work_of_separation_J_per_m2": 0.79, "shortest_distance_across_A": 1.9, "interface_dipole_eV": 0.09, "alignment": "staggered (type II), with the lower conduction edge in Bi₂Ti₄O₁₁ and the higher valence edge in CaMg₂As₂"}, "standard_errors": {"valence_offset_eV": 0.2, "conduction_offset_eV": 0.2, "interface_dipole_eV": 0.2}, "definitions": {"valence_offset_eV": "The film's valence edge less the substrate's.", "conduction_offset_eV": "The film's conduction edge less the substrate's.", "work_of_separation_J_per_m2": "The energy to part the interface into two relaxed slabs, with the film still strained.", "shortest_distance_across_A": "The shortest distance between an atom of the substrate and one of the film.", "interface_dipole_eV": "How far joining raises the film's levels against the substrate's, from where a common vacuum level puts them.", "standard_errors": "Rough allowances for tied endings, a field in a slab, charge in r²SCAN's bands or a semimetal's gap on the k-mesh. They aren't statistical, and leave out the method's own error."}, "search": ["the learned potential PET-MAD, with D3's dispersion, relaxed 32 placings, and has a work of separation of 0.90 J/m² for this one", "CaMg₂As₂ ends, before relaxing and in one cell of its face, in Mg, As at 0.8 Å, Ca at 2.6 Å", "Bi₂Ti₄O₁₁ ends, before relaxing and in one cell of its face, in BiO, O at 0.8 Å, O at 1.3 Å, BiO at 2.1 Å (the cut goes through a plane of Bi₂O₂, and leaves it partly filled, with BiO)"], "other_endings": [], "bonding": "shortest distance across 1.90 Å (O–Mg, the film's atom first); contacts within 1.17 times their covalent radii and 0.7 Å of both atoms' shortest: O–Mg 5.3 per nm² at 1.90–2.17 Å, Bi–As 1.8 per nm² at 2.58–2.74 Å", "structure": {"cell_A": [[0.0, 7.509, 0.0], [-15.174, -3.755, 0.0], [0.0, 0.0, 57.6]], "symbols": "Mg As Ca As Mg Mg As Ca As Mg Mg As Ca As Mg Mg As Ca As Mg Mg As Ca As Mg Mg As Ca As Mg Mg As Ca As Mg Mg As Ca As Mg Mg As Ca As Mg Mg As Ca As Mg Mg As Ca As Mg Mg As Ca As Mg Mg As Ca As Mg Mg As Ca As Mg Mg As Ca As Mg Mg As Ca As Mg Mg As Ca As Mg Mg As Ca As Mg Mg As Ca As Mg Mg As Ca As Mg Mg As Ca As Mg Bi O O O O Bi Ti Ti O O O O Ti Ti O O O O O O Ti Ti O O O O Ti Ti Bi Bi O O O O O O O O Bi Bi Ti Ti O O O O Ti Ti O O O O O O Ti Ti O O O O Ti Ti Bi Bi O O O O O O O O Bi Bi Ti Ti O O O O Ti Ti O O O O O O Ti Ti O O O O Ti Ti Bi O O O O Bi Bi O O O O Bi Ti Ti O O O O Ti Ti O O O O O O Ti Ti O O O O Ti Ti Bi Bi O O O O O O O O Bi Bi Ti Ti O O O O Ti Ti O O O O O O Ti Ti O O O O Ti Ti Bi Bi O O O O O O O O Bi Bi Ti Ti O O O O Ti Ti O O O O O O Ti Ti O O O O Ti Ti Bi O O O O Bi", "substrate_atoms": 105, "positions_from_the_learned_potential_A": [[-10.84, 1.26, 6.62], [-13.01, 2.51, 7.24], [-13.0, 0.0, 9.07], [-10.84, 1.25, 10.82], [-13.01, 2.5, 11.64], [-10.84, 1.25, 13.54], [-13.01, 2.5, 14.36], [-13.01, -0.0, 16.14], [-10.84, 1.25, 17.92], [-13.01, 2.5, 18.74], [-10.84, 1.25, 20.64], [-13.02, 2.51, 21.44], [-12.97, 0.04, 23.2], [-10.78, 1.15, 24.8], [-12.75, 2.58, 25.42], [-6.51, 1.26, 6.62], [-8.67, 2.51, 7.24], [-8.67, 0.0, 9.07], [-6.5, 1.25, 10.82], [-8.67, 2.5, 11.64], [-6.5, 1.25, 13.54], [-8.67, 2.5, 14.36], [-8.67, -0.0, 16.14], [-6.5, 1.25, 17.92], [-8.67, 2.5, 18.74], [-6.5, 1.25, 20.64], [-8.65, 2.48, 21.41], [-8.7, -0.11, 23.31], [-6.63, 1.16, 25.07], [-8.85, 2.33, 26.16], [-8.67, 5.01, 6.62], [-10.84, -1.25, 7.24], [-10.84, 3.76, 9.07], [-8.67, 5.01, 10.82], [-10.84, -1.25, 11.64], [-8.67, 5.01, 13.54], [-10.84, -1.25, 14.36], [-10.84, 3.75, 16.14], [-8.67, 5.01, 17.92], [-10.84, -1.25, 18.74], [-8.67, 5.01, 20.64], [-10.83, -1.27, 21.42], [-10.6, 3.71, 23.24], [-8.63, 4.9, 25.16], [-10.69, -1.13, 26.36], [-2.17, 1.26, 6.62], [-4.34, 2.51, 7.24], [-4.33, 0.0, 9.07], [-2.17, 1.25, 10.82], [-4.34, 2.5, 11.64], [-2.17, 1.25, 13.54], [-4.34, 2.5, 14.36], [-4.34, -0.0, 16.14], [-2.17, 1.25, 17.92], [-4.34, 2.5, 18.74], [-2.17, 1.25, 20.64], [-4.35, 2.51, 21.46], [-4.36, -0.03, 23.28], [-2.25, 1.39, 24.9], [-4.56, 2.43, 25.62], [-4.34, 5.01, 6.62], [-6.5, -1.25, 7.24], [-6.5, 3.76, 9.07], [-4.34, 5.01, 10.82], [-6.5, -1.25, 11.64], [-4.34, 5.01, 13.54], [-6.5, -1.25, 14.36], [-6.5, 3.75, 16.14], [-4.34, 5.01, 17.92], [-6.5, -1.25, 18.74], [-4.34, 5.01, 20.64], [-6.49, -1.27, 21.47], [-6.65, 3.68, 23.29], [-4.08, 5.02, 25.35], [-6.46, -1.35, 25.77], [-13.01, -2.5, 6.62], [-0.0, 2.51, 7.24], [-15.17, -3.75, 9.07], [-13.01, -2.5, 10.82], [0.0, 2.5, 11.64], [-13.01, -2.5, 13.54], [0.0, 2.5, 14.36], [0.0, 0.0, 16.14], [-13.01, -2.5, 17.92], [0.0, 2.5, 18.74], [-13.01, -2.5, 20.64], [-0.01, 2.52, 21.42], [-0.05, 0.12, 23.23], [-12.83, -2.47, 24.58], [-1.89, 3.54, 26.23], [-0.0, 5.01, 6.62], [-2.17, 6.26, 7.24], [-2.16, 3.76, 9.07], [-15.17, 1.25, 10.82], [-2.17, 6.26, 11.64], [0.0, 5.01, 13.54], [-2.17, 6.26, 14.36], [-2.17, 3.75, 16.14], [0.0, 5.01, 17.92], [-2.17, 6.26, 18.74], [0.0, 5.01, 20.64], [-2.18, 6.27, 21.44], [-2.18, 3.8, 23.11], [-0.06, 5.14, 24.92], [-2.06, 6.72, 26.2], [-2.7, 3.78, 50.86], [-4.13, 5.42, 50.98], [-1.24, 5.34, 50.17], [-6.68, 3.46, 49.75], [-3.68, 3.53, 48.99], [-5.2, 5.59, 49.17], [-8.02, 3.51, 48.51], [-0.74, 1.62, 48.42], [-0.98, 7.24, 48.24], [-8.54, 5.38, 48.59], [-9.98, 3.5, 47.7], [-2.4, 5.37, 47.43], [-2.62, 3.5, 47.09], [-10.1, -2.13, 47.16], [-6.96, 3.49, 47.09], [-14.32, -2.15, 47.46], [-4.32, 3.41, 46.37], [-11.78, -2.11, 46.43], [-9.16, -2.13, 45.66], [-1.73, 3.49, 45.53], [-13.54, -2.14, 45.85], [-5.93, 3.5, 45.56], [-6.15, 5.36, 45.2], [-13.83, 3.49, 45.39], [-0.01, 1.63, 44.39], [-7.6, 3.48, 44.39], [-7.92, 5.35, 44.27], [-0.33, 7.29, 44.27], [-3.31, 5.63, 43.8], [-10.89, 3.24, 43.79], [-12.37, -2.18, 43.71], [-4.79, 3.52, 43.72], [-9.47, -2.11, 43.03], [-1.87, 3.43, 43.03], [-6.98, 5.33, 42.46], [-14.57, 3.53, 42.47], [-4.08, 5.4, 41.77], [-11.66, 3.46, 41.77], [-13.15, -2.4, 41.7], [-5.56, 3.74, 41.7], [-8.53, 5.37, 41.23], [-0.95, 7.19, 41.23], [-1.26, 5.34, 41.11], [-8.85, 3.49, 41.12], [-10.3, -2.15, 40.25], [-2.71, 3.46, 40.25], [-2.94, 5.34, 39.87], [-10.53, 3.47, 39.88], [-7.24, 5.36, 39.89], [-14.82, 3.49, 39.89], [-4.63, 5.27, 39.09], [-12.22, 3.55, 39.09], [-9.61, 3.48, 38.31], [-2.03, 5.35, 38.31], [-13.91, 3.5, 38.32], [-6.32, 5.38, 38.32], [-6.55, 3.49, 37.94], [-14.14, -2.13, 37.94], [-0.41, 7.26, 37.08], [-8.0, 5.36, 37.08], [-8.32, 3.47, 36.96], [-0.73, 1.66, 36.96], [-3.71, 3.75, 36.49], [-11.29, -2.39, 36.48], [-12.77, 3.45, 36.41], [-5.19, 5.39, 36.42], [-9.87, 3.52, 35.73], [-2.27, 5.31, 35.73], [-7.38, 3.45, 35.16], [-14.97, -2.1, 35.16], [-4.48, 3.52, 34.47], [-12.06, -2.18, 34.47], [-13.55, 3.23, 34.39], [-5.96, 5.62, 34.4], [-8.93, 3.5, 33.93], [-1.35, 5.31, 33.92], [-1.74, 3.45, 33.78], [-9.25, -2.12, 33.81], [-10.67, 3.5, 32.92], [-3.11, 5.36, 32.88], [-3.38, 3.48, 32.52], [-10.96, -2.14, 32.67], [-7.72, 3.55, 32.51], [-0.05, 1.71, 32.57], [-5.09, 3.51, 31.81], [-12.61, -2.02, 31.95], [-10.04, -2.09, 30.97], [-2.54, 3.4, 30.89], [-14.26, -2.27, 31.07], [-6.75, 3.59, 31.03], [-6.86, 5.46, 30.49], [-14.61, 3.38, 30.87], [-0.67, 1.48, 29.79], [-8.3, 3.63, 29.63], [-8.84, -2.05, 29.66], [-1.11, 7.14, 29.82], [-11.71, 3.2, 28.97], [-12.93, -2.55, 29.41], [-10.09, -1.75, 28.3], [-1.08, 6.84, 27.93], [-13.11, 3.2, 27.27], [-14.01, -2.2, 26.91], [-2.7, 0.03, 50.86], [-4.13, 1.67, 50.98], [-1.24, 1.59, 50.17], [-6.68, -0.29, 49.75], [-3.68, -0.23, 48.99], [-5.2, 1.84, 49.17], [-8.02, -0.24, 48.51], [-0.74, 5.37, 48.42], [-0.98, 3.49, 48.24], [-8.54, 1.63, 48.59], [-9.98, -0.25, 47.7], [-2.4, 1.61, 47.43], [-2.62, -0.26, 47.09], [-10.1, 1.62, 47.16], [-6.96, -0.26, 47.09], [-14.32, 1.61, 47.46], [-4.32, -0.34, 46.37], [-11.78, 1.65, 46.43], [-9.16, 1.63, 45.66], [-1.73, -0.26, 45.53], [-13.54, 1.61, 45.85], [-5.93, -0.26, 45.56], [-6.15, 1.61, 45.2], [-13.83, -0.26, 45.39], [-0.01, 5.38, 44.39], [-7.6, -0.28, 44.39], [-7.92, 1.59, 44.27], [-0.33, 3.53, 44.27], [-3.31, 1.87, 43.8], [-10.89, -0.51, 43.79], [-12.37, 1.58, 43.71], [-4.79, -0.24, 43.72], [-9.47, 1.64, 43.03], [-1.87, -0.32, 43.03], [-6.98, 1.57, 42.46], [-14.57, -0.22, 42.47], [-4.08, 1.64, 41.77], [-11.66, -0.3, 41.77], [-13.15, 1.35, 41.7], [-5.56, -0.02, 41.7], [-8.53, 1.62, 41.23], [-0.95, 3.43, 41.23], [-1.26, 1.59, 41.11], [-8.85, -0.27, 41.12], [-10.3, 1.6, 40.25], [-2.71, -0.29, 40.25], [-2.94, 1.59, 39.87], [-10.53, -0.29, 39.88], [-7.24, 1.61, 39.89], [-14.82, -0.26, 39.89], [-4.63, 1.52, 39.09], [-12.22, -0.2, 39.09], [-9.61, -0.27, 38.31], [-2.03, 1.59, 38.31], [-13.91, -0.25, 38.32], [-6.32, 1.63, 38.32], [-6.55, -0.27, 37.94], [-14.14, 1.63, 37.94], [-0.41, 3.5, 37.08], [-8.0, 1.6, 37.08], [-8.32, -0.28, 36.96], [-0.73, 5.41, 36.96], [-3.71, -0.0, 36.49], [-11.29, 1.36, 36.48], [-12.77, -0.3, 36.41], [-5.19, 1.64, 36.42], [-9.87, -0.24, 35.73], [-2.27, 1.56, 35.73], [-7.38, -0.31, 35.16], [-14.97, 1.66, 35.16], [-4.48, -0.24, 34.47], [-12.06, 1.58, 34.47], [-13.55, -0.52, 34.39], [-5.96, 1.86, 34.4], [-8.93, -0.26, 33.93], [-1.35, 1.56, 33.92], [-1.59, -0.3, 33.67], [-9.22, 1.63, 33.76], [-10.66, -0.24, 32.9], [-3.11, 1.57, 32.89], [-3.39, -0.27, 32.47], [-10.9, 1.62, 32.54], [-7.69, -0.23, 32.52], [-0.01, 5.1, 32.62], [-5.07, -0.24, 31.78], [-12.61, 1.68, 32.0], [-10.13, 1.69, 30.8], [-2.57, -0.33, 30.79], [-14.23, 1.48, 31.12], [-6.76, -0.2, 31.03], [-6.87, 1.71, 30.47], [-14.35, -0.4, 30.48], [-0.66, 5.24, 29.94], [-8.26, -0.2, 29.66], [-8.72, 1.7, 29.62], [-1.12, 3.34, 29.82], [-11.81, -0.69, 29.44], [-12.99, 1.61, 29.43], [-9.4, 1.81, 27.99], [-1.36, 3.53, 28.05], [-12.48, -0.68, 27.4], [-14.68, 1.48, 27.71]], "relaxed_positions_A": [[-10.84, 1.26, 6.62], [-13.01, 2.51, 7.24], [-13.0, 0.0, 9.07], [-10.84, 1.25, 10.82], [-13.01, 2.5, 11.64], [-10.84, 1.25, 13.54], [-13.01, 2.5, 14.36], [-13.01, 0.0, 16.14], [-10.84, 1.25, 17.92], [-13.01, 2.5, 18.74], [-10.84, 1.25, 20.64], [-13.02, 2.52, 21.46], [-12.94, 0.05, 23.18], [-10.81, 1.17, 24.92], [-12.81, 2.6, 25.43], [-6.51, 1.26, 6.62], [-8.67, 2.51, 7.24], [-8.67, 0.0, 9.07], [-6.5, 1.25, 10.82], [-8.67, 2.5, 11.64], [-6.5, 1.25, 13.54], [-8.67, 2.5, 14.36], [-8.67, 0.0, 16.14], [-6.5, 1.25, 17.92], [-8.67, 2.5, 18.74], [-6.5, 1.25, 20.64], [-8.65, 2.48, 21.43], [-8.71, -0.1, 23.33], [-6.62, 1.14, 25.1], [-8.81, 2.33, 26.18], [-8.67, 5.01, 6.62], [-10.84, -1.25, 7.24], [-10.84, 3.76, 9.07], [-8.67, 5.01, 10.82], [-10.84, -1.25, 11.64], [-8.67, 5.01, 13.54], [-10.84, -1.25, 14.36], [-10.84, 3.75, 16.14], [-8.67, 5.01, 17.92], [-10.84, -1.25, 18.74], [-8.67, 5.01, 20.64], [-10.83, -1.27, 21.44], [-10.59, 3.7, 23.26], [-8.64, 4.89, 25.23], [-10.66, -1.14, 26.37], [-2.17, 1.26, 6.62], [-4.34, 2.51, 7.24], [-4.33, 0.0, 9.07], [-2.17, 1.25, 10.82], [-4.34, 2.5, 11.64], [-2.17, 1.25, 13.54], [-4.34, 2.5, 14.36], [-4.34, 0.0, 16.14], [-2.17, 1.25, 17.92], [-4.34, 2.5, 18.74], [-2.17, 1.25, 20.64], [-4.35, 2.5, 21.48], [-4.37, -0.03, 23.28], [-2.24, 1.38, 24.98], [-4.57, 2.4, 25.7], [-4.34, 5.01, 6.62], [-6.5, -1.25, 7.24], [-6.5, 3.76, 9.07], [-4.34, 5.01, 10.82], [-6.5, -1.25, 11.64], [-4.34, 5.01, 13.54], [-6.5, -1.25, 14.36], [-6.5, 3.75, 16.14], [-4.34, 5.01, 17.92], [-6.5, -1.25, 18.74], [-4.34, 5.01, 20.64], [-6.49, -1.27, 21.49], [-6.63, 3.68, 23.29], [-4.13, 4.99, 25.42], [-6.48, -1.35, 25.84], [-13.01, -2.5, 6.62], [-0.0, 2.51, 7.24], [-15.17, -3.75, 9.07], [-13.01, -2.5, 10.82], [0.0, 2.5, 11.64], [-13.01, -2.5, 13.54], [0.0, 2.5, 14.36], [0.0, 0.0, 16.14], [-13.01, -2.5, 17.92], [0.0, 2.5, 18.74], [-13.01, -2.5, 20.64], [-0.02, 2.52, 21.44], [-0.09, 0.11, 23.2], [-12.87, -2.48, 24.55], [-1.97, 3.56, 26.29], [-0.0, 5.01, 6.62], [-2.17, 6.26, 7.24], [-2.16, 3.76, 9.07], [-15.17, 1.25, 10.82], [-2.17, 6.26, 11.64], [0.0, 5.01, 13.54], [-2.17, 6.26, 14.36], [-2.17, 3.75, 16.14], [0.0, 5.01, 17.92], [-2.17, 6.26, 18.74], [0.0, 5.01, 20.64], [-2.18, 6.27, 21.47], [-2.21, 3.77, 23.11], [-0.09, 5.1, 25.0], [-2.15, 6.71, 26.26], [-2.67, 3.79, 50.91], [-4.1, 5.43, 51.03], [-1.21, 5.35, 50.23], [-6.65, 3.48, 49.81], [-3.65, 3.54, 49.04], [-5.17, 5.6, 49.22], [-7.99, 3.53, 48.56], [-0.71, 1.63, 48.47], [-0.95, 7.25, 48.29], [-8.51, 5.39, 48.64], [-9.95, 3.51, 47.75], [-2.37, 5.38, 47.49], [-2.59, 3.51, 47.14], [-10.07, -2.12, 47.22], [-6.93, 3.51, 47.14], [-14.29, -2.14, 47.51], [-4.29, 3.43, 46.43], [-11.75, -2.1, 46.48], [-9.13, -2.12, 45.71], [-1.7, 3.5, 45.58], [-13.51, -2.13, 45.9], [-5.9, 3.51, 45.61], [-6.12, 5.37, 45.26], [-13.8, 3.51, 45.45], [0.02, 1.64, 44.44], [-7.57, 3.49, 44.44], [-7.89, 5.36, 44.32], [-0.3, 7.3, 44.32], [-3.28, 5.64, 43.85], [-10.86, 3.25, 43.84], [-12.34, -2.17, 43.77], [-4.76, 3.53, 43.77], [-9.44, -2.1, 43.09], [-1.84, 3.45, 43.08], [-6.95, 5.34, 42.52], [-14.54, 3.54, 42.52], [-4.05, 5.41, 41.83], [-11.63, 3.47, 41.82], [-13.12, -2.39, 41.75], [-5.53, 3.75, 41.76], [-8.5, 5.39, 41.28], [-0.92, 7.2, 41.28], [-1.23, 5.35, 41.16], [-8.82, 3.5, 41.17], [-10.27, -2.14, 40.3], [-2.68, 3.47, 40.3], [-2.91, 5.35, 39.92], [-10.5, 3.48, 39.93], [-7.21, 5.37, 39.94], [-14.79, 3.51, 39.94], [-4.6, 5.28, 39.14], [-12.19, 3.56, 39.14], [-9.58, 3.49, 38.36], [-2.0, 5.36, 38.36], [-13.88, 3.52, 38.37], [-6.29, 5.4, 38.37], [-6.52, 3.5, 37.99], [-14.11, -2.12, 37.99], [-0.38, 7.27, 37.13], [-7.97, 5.37, 37.13], [-8.29, 3.48, 37.02], [-0.7, 1.67, 37.01], [-3.68, 3.76, 36.54], [-11.26, -2.38, 36.54], [-12.74, 3.46, 36.46], [-5.16, 5.41, 36.47], [-9.84, 3.53, 35.78], [-2.24, 5.32, 35.78], [-7.35, 3.46, 35.21], [-14.94, -2.09, 35.21], [-4.45, 3.53, 34.52], [-12.03, -2.17, 34.52], [-13.52, 3.24, 34.45], [-5.93, 5.63, 34.45], [-8.9, 3.51, 33.98], [-1.32, 5.32, 33.98], [-1.71, 3.46, 33.86], [-9.21, -2.12, 33.88], [-10.64, 3.51, 32.97], [-3.07, 5.37, 32.93], [-3.35, 3.48, 32.56], [-10.93, -2.12, 32.69], [-7.67, 3.55, 32.58], [-0.03, 1.71, 32.63], [-5.06, 3.51, 31.88], [-12.6, -1.98, 32.04], [-10.02, -2.09, 31.03], [-2.5, 3.38, 30.95], [-14.23, -2.26, 31.1], [-6.72, 3.6, 31.09], [-6.82, 5.46, 30.57], [-14.6, 3.39, 30.91], [-0.63, 1.49, 29.81], [-8.25, 3.64, 29.71], [-8.8, -2.04, 29.71], [-1.08, 7.15, 29.85], [-11.75, 3.22, 28.86], [-12.87, -2.56, 29.52], [-10.05, -1.73, 28.37], [-1.13, 6.81, 27.99], [-13.24, 3.26, 27.27], [-14.08, -2.11, 26.8], [-2.67, 0.04, 50.91], [-4.1, 1.68, 51.03], [-1.21, 1.6, 50.23], [-6.65, -0.28, 49.81], [-3.65, -0.22, 49.04], [-5.17, 1.85, 49.22], [-7.99, -0.23, 48.56], [-0.71, 5.38, 48.47], [-0.95, 3.5, 48.29], [-8.51, 1.64, 48.64], [-9.95, -0.24, 47.75], [-2.37, 1.63, 47.49], [-2.59, -0.24, 47.14], [-10.07, 1.63, 47.22], [-6.93, -0.25, 47.14], [-14.29, 1.62, 47.51], [-4.29, -0.33, 46.43], [-11.75, 1.66, 46.48], [-9.13, 1.64, 45.71], [-1.7, -0.25, 45.58], [-13.51, 1.63, 45.9], [-5.9, -0.25, 45.61], [-6.12, 1.62, 45.26], [-13.8, -0.25, 45.45], [0.02, 5.39, 44.44], [-7.57, -0.26, 44.44], [-7.89, 1.6, 44.32], [-0.3, 3.54, 44.32], [-3.28, 1.88, 43.85], [-10.86, -0.5, 43.84], [-12.34, 1.59, 43.77], [-4.76, -0.23, 43.77], [-9.44, 1.65, 43.09], [-1.84, -0.31, 43.08], [-6.95, 1.58, 42.52], [-14.54, -0.21, 42.52], [-4.05, 1.65, 41.83], [-11.63, -0.29, 41.82], [-13.12, 1.36, 41.75], [-5.53, -0.0, 41.76], [-8.5, 1.63, 41.28], [-0.92, 3.45, 41.28], [-1.23, 1.6, 41.16], [-8.82, -0.25, 41.17], [-10.27, 1.61, 40.3], [-2.68, -0.28, 40.3], [-2.91, 1.6, 39.92], [-10.5, -0.28, 39.93], [-7.21, 1.62, 39.94], [-14.79, -0.25, 39.94], [-4.6, 1.53, 39.14], [-12.19, -0.19, 39.14], [-9.58, -0.26, 38.36], [-2.0, 1.6, 38.36], [-13.88, -0.24, 38.37], [-6.29, 1.64, 38.37], [-6.52, -0.25, 37.99], [-14.11, 1.64, 37.99], [-0.38, 3.52, 37.13], [-7.97, 1.61, 37.13], [-8.29, -0.27, 37.02], [-0.7, 5.42, 37.01], [-3.68, 0.01, 36.54], [-11.26, 1.37, 36.54], [-12.74, -0.29, 36.46], [-5.16, 1.65, 36.47], [-9.84, -0.22, 35.78], [-2.24, 1.57, 35.78], [-7.35, -0.29, 35.21], [-14.94, 1.67, 35.21], [-4.45, -0.23, 34.52], [-12.03, 1.59, 34.52], [-13.52, -0.51, 34.45], [-5.93, 1.87, 34.45], [-8.9, -0.25, 33.98], [-1.32, 1.57, 33.98], [-1.57, -0.29, 33.75], [-9.18, 1.64, 33.83], [-10.61, -0.23, 32.96], [-3.09, 1.58, 32.97], [-3.35, -0.26, 32.51], [-10.86, 1.64, 32.56], [-7.64, -0.23, 32.6], [0.01, 5.13, 32.69], [-5.05, -0.23, 31.85], [-12.59, 1.65, 32.07], [-10.11, 1.71, 30.85], [-2.55, -0.29, 30.85], [-14.19, 1.5, 31.14], [-6.73, -0.19, 31.09], [-6.83, 1.71, 30.53], [-14.33, -0.38, 30.52], [-0.66, 5.26, 30.02], [-8.22, -0.2, 29.75], [-8.67, 1.71, 29.67], [-1.09, 3.36, 29.85], [-11.79, -0.69, 29.42], [-12.97, 1.66, 29.5], [-9.29, 1.8, 28.04], [-1.4, 3.59, 28.1], [-12.44, -0.74, 27.42], [-14.73, 1.47, 27.68]], "largest_force_eV_per_A": 0.068}, "notes_on_the_results": {"warnings": ["Bi₂Ti₄O₁₁'s bare levels, and so the dipole, are those of its partly filled plane, and may be far from a real surface's. So may the line-up, where the crystals hardly bond.", "In r²SCAN's narrower gaps the two crystals' bands overlap, so charge that passes between them may make the offsets too small.", "The joined cell has rearranged, moving an atom of Mg in CaMg₂As₂ by 2.3 Å and an atom of O in Bi₂Ti₄O₁₁ by 1.2 Å, and another search could end elsewhere.", "The crystals have begun to react or mix, and the values include that. These atoms have lost at least half of their shortest bonds to their own crystal, and are bonded to the other: 1 O of Bi₂Ti₄O₁₁ (from Bi to Mg)."]}, "run_times": ["structure search with the learned potential PET-MAD and D3 (309 atoms): 754 s on 16 vCPUs (Intel Xeon).", "r²SCAN+rVV10 potentials and edges of a bulk crystal in our DFT code, 2 runs (5 to 34 atoms): 8 to 15 s each on 16 vCPUs (AMD EPYC).", "HSE06 band edges of a bulk crystal in our DFT code (5 atoms): 8 s on 16 vCPUs (AMD EPYC).", "HSE06 band edges of a bulk crystal in our DFT code (34 atoms): 14 s on 60 vCPUs (AMD EPYC).", "r²SCAN+rVV10 relaxation of a slab in our DFT code, 4 runs (105 to 309 atoms): 128 to 3,924 s each on 16 vCPUs (Intel Xeon).", "r²SCAN+rVV10 single point of a slab in our DFT code (309 atoms): 608 s on 60 vCPUs (Intel Xeon).", "r²SCAN+rVV10 single point of a slab in our DFT code, 2 runs (105 to 204 atoms): 200 to 439 s each on 16 vCPUs (Intel Xeon)."]}